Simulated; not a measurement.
{"title": "Ordered monolayers of R–NH₂ (R = 1H,1H,2H,2H-perfluorodecyl) on bare Nb(110)", "method": "Plane-wave PAW DFT in VASP 6.6.1, at 0 K with no vibrations. rev-vdW-DF2 relaxed the structures, and r²SCAN+rVV10, optB88-vdW and BEEF-vdW are single points on those. The three vdW-DFs use VASP's recommended PAW datasets at 500 eV, and r²SCAN+rVV10 harder ones at 600 eV. The single points have real-space projectors, a dipole correction and on a metal a finer mesh of k-points than the relaxations. Smearing is Gaussian, of 0.15 eV on a metal and otherwise 0.03, and energies are extrapolated to none. At each density, rigid molecules with extended chains were packed from random starts, the learned potential PET-MAD-S with D3 relaxed and varied the best of those, and DFT relaxed the lowest few. The free molecule is the lowest of up to four conformers, with its chain extended.", "known_errors": "This kind of calculation missed our marks against measured monolayers, each of which was compared at its measured density, or else at the one with the lowest energy per molecule. For 33 layers the change of work function was off by 0.5 to 0.6 eV (69 to 87%, by the functional), mostly too negative, which is about as poor as guessing one value. Only 8 of those were measured from a clean face, and there rev-vdW-DF2 was off by 0.4 eV (56%). The tilts of 22 were off by 23° (109%), mostly too large. The thicknesses of 13 were off by 18%, and the densities of 18 by 19%, both mostly too small. The energies are unchecked. A second, harder search of 55 random layers found a packing over 0.1 eV lower for 3 of them, by up to 0.3 eV (16%). It moved their changes of work function, which depend strongly on the packing, by about 0.14 eV (12%) on average, and by up to 1.6 eV. Finer k-points moved 16 layers' energies by at most 0.02 eV (0.3% on average). The layer is a perfect crystal with at most three molecules in its cell, on a flat face. So small a cell can space the heads unevenly, which overstates a layer's crowding. A real layer has disordered chains, domains and pinholes, and may rebuild the face, as thiolates do on Cu, Ag and Au by binding adatoms. The search started from the stated form of the head, with acidic protons free to move, so another form may be lower. No barrier to forming the layer, or to its falling apart, was calculated. The energies leave out the entropy that a gas loses on binding, and any solvent, so they don't by themselves say which density forms. ", "face": {"name": "bare Nb(110)", "made": "The slab was cut from the bulk crystal, with 4 atomic layers. The lowest 2 are held at the bulk's places. It keeps the lattice constants of r²SCAN+rVV10, and was relaxed again in each layer's own cell."}, "molecule": {"formula": "C₁₀H₆F₁₇N", "smiles": "NCCC(F)(F)C(F)(F)C(F)(F)C(F)(F)C(F)(F)C(F)(F)C(F)(F)C(F)(F)F", "R": "1H,1H,2H,2H-perfluorodecyl"}, "equation": "R–NH₂ → RNH₂*", "notation": "* marks what is on the face, and a negative energy is downhill from the clean face and the gas. A tilt is from the face's normal, and the thickness runs from the clean face's highest atom to each molecule's highest, both other than H, and is averaged over the cell's molecules. The change of work function is that of the vacuum level over the face, against that under the slab.", "layers": [{"molecules_per_nm²": 3.72, "area_per_molecule_Å²": 26.9, "molecules_in_the_cell": 2, "k_points": "4×8", "energy_of_the_equation_per_molecule_eV": {"rev-vdW-DF2": -1.66, "r²SCAN+rVV10": -1.9, "optB88-vdW": -2.14, "BEEF-vdW": -1.61}, "energy_per_area_in_rev-vdW-DF2_eV_per_nm²": -6.2, "change_of_work_function_eV": {"rev-vdW-DF2": -1.37, "r²SCAN+rVV10": -1.53, "optB88-vdW": -1.37, "BEEF-vdW": -1.29}, "work_function_of_the_clean_slab_eV": {"rev-vdW-DF2": 4.68, "r²SCAN+rVV10": 4.66, "optB88-vdW": 4.7, "BEEF-vdW": 4.67}, "tilt_of_each_tail_degrees": [14, 17], "thickness_Å": 15.4, "gauche_bonds_within_the_cell's_tails": 1, "each_molecule's_bonds_to_the_face_Å": ["N–Nb 2.37", "N–Nb 2.37"], "packings_relaxed_with_the_potential": 80, "DFT's_other_packings_above_it_eV_per_molecule": [0.02, 0.04]}, {"molecules_per_nm²": 3.26, "area_per_molecule_Å²": 30.7, "molecules_in_the_cell": 1, "k_points": "8×8", "energy_of_the_equation_per_molecule_eV": {"rev-vdW-DF2": -1.63, "r²SCAN+rVV10": -1.85, "optB88-vdW": -2.09, "BEEF-vdW": -1.59}, "energy_per_area_in_rev-vdW-DF2_eV_per_nm²": -5.3, "change_of_work_function_eV": {"rev-vdW-DF2": -1.29, "r²SCAN+rVV10": -1.43, "optB88-vdW": -1.28, "BEEF-vdW": -1.18}, "work_function_of_the_clean_slab_eV": {"rev-vdW-DF2": 4.68, "r²SCAN+rVV10": 4.67, "optB88-vdW": 4.7, "BEEF-vdW": 4.68}, "tilt_of_each_tail_degrees": [33], "thickness_Å": 14.0, "gauche_bonds_within_the_cell's_tails": 0, "each_molecule's_bonds_to_the_face_Å": ["N–Nb 2.38"], "packings_relaxed_with_the_potential": 80, "DFT's_other_packings_above_it_eV_per_molecule": [0.0, 0.02]}, {"molecules_per_nm²": 2.61, "area_per_molecule_Å²": 38.4, "molecules_in_the_cell": 1, "k_points": "6×8", "energy_of_the_equation_per_molecule_eV": {"rev-vdW-DF2": -1.67, "r²SCAN+rVV10": -1.89, "optB88-vdW": -2.14, "BEEF-vdW": -1.62}, "energy_per_area_in_rev-vdW-DF2_eV_per_nm²": -4.4, "change_of_work_function_eV": {"rev-vdW-DF2": -1.16, "r²SCAN+rVV10": -1.29, "optB88-vdW": -1.15, "BEEF-vdW": -1.09}, "work_function_of_the_clean_slab_eV": {"rev-vdW-DF2": 4.71, "r²SCAN+rVV10": 4.68, "optB88-vdW": 4.71, "BEEF-vdW": 4.69}, "tilt_of_each_tail_degrees": [51], "thickness_Å": 11.5, "gauche_bonds_within_the_cell's_tails": 0, "each_molecule's_bonds_to_the_face_Å": ["N–Nb 2.37"], "packings_relaxed_with_the_potential": 67, "DFT's_other_packings_above_it_eV_per_molecule": [0.01, 0.02]}], "between_the_densities": {"molecules_per_nm²_with_the_lowest_energy_per_molecule": {"rev-vdW-DF2": 2.61, "r²SCAN+rVV10": 3.72, "optB88-vdW": 2.61, "BEEF-vdW": 2.61}, "one_density_is_within_0.05_eV_of_the_lowest_in_every_method": true, "energy_of_each_added_molecule_eV": {"from 2.61 to 3.26 per nm²": {"rev-vdW-DF2": -1.5, "r²SCAN+rVV10": -1.7, "optB88-vdW": -1.9, "BEEF-vdW": -1.5}, "from 3.26 to 3.72 per nm²": {"rev-vdW-DF2": -1.9, "r²SCAN+rVV10": -2.2, "optB88-vdW": -2.5, "BEEF-vdW": -1.8}}, "note": "An added molecule's energy is a small difference between two layers, which magnifies their errors several times."}, "structure_of_one_layer": {"molecules_per_nm²": 3.26, "cell_Å": [[5.705, 0.0, 0.0], [-1.902, 5.379, 0.0], [0.0, 0.0, 42.0]], "atoms_Å": ["Nb 0.95 1.34 1.00 held", "Nb 1.90 2.69 3.33 held", "Nb 2.86 4.04 5.65", "Nb -0.00 0.00 7.80", "Nb 0.00 4.03 1.00 held", "Nb 2.85 0.00 3.33 held", "Nb 3.78 1.36 5.64", "Nb -0.94 2.68 7.84", "Nb 3.80 1.34 1.00 held", "Nb -0.95 2.69 3.33 held", "Nb 0.02 4.02 5.64", "Nb 2.86 -0.01 7.84", "Nb 2.85 4.03 1.00 held", "Nb 0.00 0.00 3.33 held", "Nb 0.94 1.33 5.65", "Nb 1.90 2.68 8.04", "N 1.99 2.73 10.41", "C 3.30 2.91 11.07", "C 3.20 3.41 12.51", "C 4.56 3.79 13.06", "F 5.12 4.80 12.30", "F 5.44 2.72 13.00", "C 4.49 4.27 14.54", "F 3.62 5.33 14.60", "F 3.97 3.23 15.27", "C 5.83 4.72 15.22", "F 6.66 3.64 15.29", "F 6.43 5.67 14.44", "C 5.63 5.35 16.65", "F 5.11 6.59 16.47", "F 4.73 4.59 17.35", "C 6.93 5.46 17.52", "F 7.81 6.25 16.85", "F 7.47 4.22 17.68", "C 6.68 6.05 18.96", "F 6.14 5.06 19.74", "F 5.81 7.09 18.91", "C 8.00 6.55 19.65", "F 8.96 5.60 19.52", "F 8.41 7.69 19.02", "C 7.86 6.88 21.17", "F 7.64 5.77 21.89", "F 9.02 7.44 21.59", "F 6.86 7.76 21.38", "H 1.39 3.55 10.58", "H 1.50 1.91 10.77", "H 3.87 3.64 10.46", "H 3.84 1.95 11.00", "H 2.56 4.31 12.55", "H 2.75 2.65 13.17"]}, "run_times": ["rev-vdW-DF2 relaxation of a molecule in VASP, with the learned potential PET-MAD-S choosing the steps, 2 runs (34 atoms): 573 to 950 s each on 32 vCPUs (AMD EPYC, Intel Xeon).", "single points of a molecule in VASP, in rev-vdW-DF2, optB88-vdW, BEEF-vdW (34 atoms): 1,063 s on 32 vCPUs (AMD EPYC).", "single points of a molecule in VASP, in r²SCAN+rVV10 (34 atoms): 461 s on 32 vCPUs (AMD EPYC).", "search over packings with the learned potential PET-MAD-S and D3 (96 atoms): 600 s on 32 vCPUs (AMD EPYC).", "rev-vdW-DF2 relaxation in VASP, with the learned potential PET-MAD-S choosing the steps, 6 runs (54 to 96 atoms): 1,991 to 11,392 s each on 32 vCPUs (AMD EPYC).", "rev-vdW-DF2 relaxation in VASP, with the learned potential PET-MAD-S choosing the steps, 10 runs (16 to 50 atoms): 842 to 6,129 s each on 16 vCPUs (AMD EPYC, Intel Xeon).", "single points in VASP, in rev-vdW-DF2, optB88-vdW, BEEF-vdW, 2 runs (54 to 96 atoms): 3,087 to 6,880 s each on 32 vCPUs (AMD EPYC).", "single points in VASP, in r²SCAN+rVV10, 6 runs (16 to 96 atoms): 2,761 to 17,505 s each on 32 vCPUs (AMD EPYC, Intel Xeon).", "single points in VASP, in rev-vdW-DF2, with spin, 2 runs (54 to 96 atoms): 914 to 2,464 s each on 32 vCPUs (AMD EPYC, Intel Xeon).", "single points in VASP, in rev-vdW-DF2, optB88-vdW, BEEF-vdW, 6 runs (16 to 50 atoms): 2,539 to 4,638 s each on 16 vCPUs (AMD EPYC, Intel Xeon).", "search over packings with the learned potential PET-MAD-S and D3, 2 runs (50 to 54 atoms): 171 to 222 s each on 16 vCPUs (Intel Xeon).", "single points in VASP, in rev-vdW-DF2, with spin (50 atoms): 1,806 s on 16 vCPUs (AMD EPYC)."]}